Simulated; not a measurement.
{"series": "Adsorption of water and the alcohols, ROH, on Si(111), with one CH₃ on each top Si atom", "what_changes": "the group R", "about": "These values are gathered from the members' own records, and the series may have further members that aren't given here. A pair of members is compared in the methods that have both. The methods disagree on it if two put it in opposite orders, each by more than any stated margin, and it's otherwise too close to tell if one is within that margin. Signs are counted likewise. A percentage is null where the mean size is within the margin. Agreement between methods doesn't show that they're right.", "quantities": [{"quantity": "adsorption energy, in eV", "methods_and_checks": ["Plane-wave PAW DFT, with one adsorbate in a periodic slab's cell. A learned potential proposed the poses, r²SCAN+rVV10 relaxed the best, and the other functionals took its lowest structure, which they relaxed again on metals and left as it was elsewhere, so another form may be lower in them. Each value is for the lowest structure found in which the adsorbate stays whole, counted from the clean slab and the free adsorbate, and is negative for binding. A member that reacted in every start, or in effect in its lowest structure, is missing. Reactions weren't searched for and no barrier was calculated, so a member with no remark on a lower product may be only metastable too. Members can also differ in their cell, as each one's coverage shows, and unlike surfaces in their slab's thickness and in how fully they're ended."], "members": [{"member": "H2O", "note": "0.9 per nm²; no bond to the surface; its class is unchecked against measurements", "r²SCAN+rVV10": -0.13, "rev-vdW-DF2": -0.11, "RPBE-D3": -0.12, "HSE06-D3": -0.11, "ωB97M-V": -0.11}, {"member": "MeOH", "note": "0.9 per nm²; no bond to the surface; its class is unchecked against measurements", "r²SCAN+rVV10": -0.2, "rev-vdW-DF2": -0.17, "RPBE-D3": -0.18, "HSE06-D3": -0.18, "ωB97M-V": -0.2}, {"member": "EtOH", "note": "0.9 per nm²; no bond to the surface; its class is unchecked against measurements", "r²SCAN+rVV10": -0.24, "rev-vdW-DF2": -0.21, "RPBE-D3": -0.22, "HSE06-D3": -0.22, "ωB97M-V": -0.25}, {"member": "iPrOH", "note": "0.9 per nm²; no bond to the surface; its class is unchecked against measurements", "r²SCAN+rVV10": -0.28, "rev-vdW-DF2": -0.24, "RPBE-D3": -0.26, "HSE06-D3": -0.26, "ωB97M-V": -0.3}], "agreement": {"margin": 0.05, "all methods": {"on_each_member's_sign": {"agree": 4, "disagree": 0}, "on_each_pair's_order": {"agree": 4, "disagree": 0, "too_close_to_tell": 2}}, "rev-vdW-DF2 against r²SCAN+rVV10": {"on_each_member's_sign": {"agree": 4, "disagree": 0}, "on_each_pair's_order": {"agree": 4, "disagree": 0, "too_close_to_tell": 2}, "mean_difference": 0.03, "mean_absolute_difference_as_percent_of_the_mean_size": 14.1, "mean_absolute_difference_in_changes_between_members_as_percent_of_their_mean_size": 12.2}, "RPBE-D3 against r²SCAN+rVV10": {"on_each_member's_sign": {"agree": 4, "disagree": 0}, "on_each_pair's_order": {"agree": 4, "disagree": 0, "too_close_to_tell": 2}, "mean_difference": 0.0175, "mean_absolute_difference_as_percent_of_the_mean_size": 8.2, "mean_absolute_difference_in_changes_between_members_as_percent_of_their_mean_size": 6.1}, "HSE06-D3 against r²SCAN+rVV10": {"on_each_member's_sign": {"agree": 4, "disagree": 0}, "on_each_pair's_order": {"agree": 4, "disagree": 0, "too_close_to_tell": 2}, "mean_difference": 0.02, "mean_absolute_difference_as_percent_of_the_mean_size": 9.4, "mean_absolute_difference_in_changes_between_members_as_percent_of_their_mean_size": 0.0}, "ωB97M-V against r²SCAN+rVV10": {"on_each_member's_sign": {"agree": 4, "disagree": 0}, "on_each_pair's_order": {"agree": 4, "disagree": 0, "too_close_to_tell": 2}, "mean_difference": -0.0025, "mean_absolute_difference_as_percent_of_the_mean_size": 5.9, "mean_absolute_difference_in_changes_between_members_as_percent_of_their_mean_size": 26.5}}}]}